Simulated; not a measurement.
{"series": "Local modes of an atom on a site of In in zinc-blende InP", "what_changes": "the atom, with its charge", "about": "These values are gathered from the members' own records, and the series may have further members that aren't given here. A pair of members is compared in the methods that have both. The methods disagree on it if two put it in opposite orders, each by more than any stated margin, and it's otherwise too close to tell if one is within that margin. Signs are counted likewise. A percentage is null where the mean size is within the margin. Agreement between methods doesn't show that they're right.", "quantities": [{"quantity": "the harmonic wavenumber of the highest local vibrational mode of the defect's light atoms and their neighbours, in cm⁻¹", "methods_and_checks": ["Plane-wave PAW DFT in VASP, by finite displacements, in cells of 64 to 224 sites. Each method relaxes the defect itself, on one fixed lattice. A mode counts as local only outside the host's phonon bands, so a defect with none may still vibrate faster than one whose mode lies in a gap between them. Another method's value is for the mode that is highest in r²SCAN, though it may not be that method's own highest. It's r²SCAN's value times their ratio, which may be from a smaller cell or fewer k-points. A small v is a vacancy. For modes of heavier atoms, r²SCAN passed a check against 45 measured lines in semiconductors, with none in an oxide. It found no mode for one. Its harmonic values of the rest were 2.0% off on average and 9% at worst, and its changes between defects in one host were 8% off, with the right sign in 269 of the 270 that were over 3%. HSE06 was about 2% off, and PBEsol and RPBE 3 to 4% too low."], "members": [{"member": "Li_In(-2)", "note": "In r²SCAN it lies 21% above the host's phonon bands. The light atom with the largest share is Li (78%), which is nearest to P at 2.45 Å and P at 2.45 Å.", "r²SCAN": 413.0, "HSE06": 409.0, "PBEsol": 407.0, "RPBE": 429.0}, {"member": "Be_In(-1)", "note": "In r²SCAN it lies 29% above the host's phonon bands. The light atom with the largest share is Be (81%), which is nearest to P at 2.28 Å and P at 2.28 Å.", "r²SCAN": 440.0, "HSE06": 447.0, "PBEsol": 457.0, "RPBE": 461.0}, {"member": "B_In(0)", "note": "In r²SCAN it lies 43% above the host's phonon bands. The light atom with the largest share is B (85%), which is nearest to P at 2.10 Å and P at 2.10 Å.", "r²SCAN": 487.0, "HSE06": 507.0, "PBEsol": 492.0, "RPBE": 504.0}, {"member": "Si_In(+1)", "note": "In r²SCAN it lies 21% above the host's phonon bands. The light atom with the largest share is Si (59%), which is nearest to P at 2.31 Å and P at 2.31 Å.", "r²SCAN": 412.0, "HSE06": 420.0, "PBEsol": 406.0, "RPBE": 418.0}, {"member": "P_In(+1)", "note": "In r²SCAN it lies in the gap between the host's phonon bands, from 179 to 295 cm⁻¹. It's mostly a motion of the atoms about the light ones. Its structure changed much as it was relaxed.", "r²SCAN": 285.0, "HSE06": 288.0, "PBEsol": 277.0, "RPBE": 284.0}, {"member": "P_In(+2)", "note": "In r²SCAN it lies 11% above the host's phonon bands. The light atom with the largest share is P (61%), which is nearest to P at 2.27 Å and P at 2.27 Å.", "r²SCAN": 380.0, "HSE06": 397.0, "PBEsol": 369.0, "RPBE": 379.0}, {"member": "P_In(0)", "note": "In r²SCAN it lies 15% above the host's phonon bands. The light atom with the largest share is P (53%), which is nearest to P at 2.26 Å and P at 2.26 Å.", "r²SCAN": 394.0, "HSE06": 413.0, "PBEsol": 384.0, "RPBE": 393.0}], "agreement": {"margin": 10.0, "all methods": {"on_each_member's_sign": {"agree": 7, "disagree": 0}, "on_each_pair's_order": {"agree": 18, "disagree": 1, "too_close_to_tell": 2}}, "HSE06 against r²SCAN": {"on_each_member's_sign": {"agree": 7, "disagree": 0}, "on_each_pair's_order": {"agree": 18, "disagree": 0, "too_close_to_tell": 3}, "mean_difference": 10.0, "mean_absolute_difference_as_percent_of_the_mean_size": 2.8, "mean_absolute_difference_in_changes_between_members_as_percent_of_their_mean_size": 15.3}, "PBEsol against r²SCAN": {"on_each_member's_sign": {"agree": 7, "disagree": 0}, "on_each_pair's_order": {"agree": 20, "disagree": 0, "too_close_to_tell": 1}, "mean_difference": -2.71, "mean_absolute_difference_as_percent_of_the_mean_size": 2.2, "mean_absolute_difference_in_changes_between_members_as_percent_of_their_mean_size": 15.6}, "RPBE against r²SCAN": {"on_each_member's_sign": {"agree": 7, "disagree": 0}, "on_each_pair's_order": {"agree": 20, "disagree": 0, "too_close_to_tell": 1}, "mean_difference": 8.14, "mean_absolute_difference_as_percent_of_the_mean_size": 2.2, "mean_absolute_difference_in_changes_between_members_as_percent_of_their_mean_size": 16.0}}}]}